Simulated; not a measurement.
{"formula": "TiAgSn", "space_group": "P6_3/mmc", "property": "plasma frequency and Fermi velocity", "method": {"name": "r²SCAN", "program": "The DFT code and BoltzTraP2 26.3.1", "known_error": "In our tests on 28 metals, its plasma frequencies missed the measured ones by 13% in the median and were mostly too high, most of all in the magnets Fe and FeSn, at 1.7 and 2.6 times the measured."}, "notes": ["BoltzTraP2 interpolated the bands from 2717 irreducible k-points. The sums over the Fermi surface are at 300 K, without spin–orbit coupling. The plasma frequency is Drude's, unscreened. All electrons are taken to have one mean free path λ, which isn't calculated. Correlations that make electrons heavier are left out.", "These are the figures of the magnetic order that is given, and can change much with that order."], "caution": "The crystal's structure or ground state is in some doubt; see the notes after the results.", "structure": {"cell": {"a": 4.652, "c": 6.097}, "sites": [["Ti", "2a", 0, 0, 0], ["Ag", "2c", "1/3", "2/3", 0.25], ["Sn", "2d", "1/3", "2/3", 0.75]], "relaxed_in": "r²SCAN", "starting_structure": "a guess, made by putting other elements into a known structure and scaling its cell"}, "values": {"plasma_frequency_eV": 2.0, "rms_fermi_velocity_1e5_m_per_s": 2.57, "resistivity_times_mean_free_path_1e-16_ohm_m2": 36.9, "lowest_plasma_frequency_eV": 1.3, "highest_plasma_frequency_eV": 2.93, "resistivity_times_mean_free_path_along_best_axis_1e-16_ohm_m2": 21.2, "resistivity_times_mean_free_path_along_worst_axis_1e-16_ohm_m2": 58.5}, "ground_state": {"method": "r²SCAN", "program": "dft", "energy_above_hull_meV_per_atom": 169, "magnetic_order": "antiferromagnetic"}, "notes_on_the_results": {"notes": ["The plasma frequency is 1.30 eV in the ab plane and 2.93 along c, with a root mean square of 2.00. On their own k-mesh, these sums have 0.44 states per eV and atom at the Fermi level.", "The resistivity times λ is 58.5 × 10⁻¹⁶ Ω m² in the ab plane and 21.2 along c, with a harmonic mean of 36.9.", "The remaining notes are on the crystal's structure and ground state.", "The crystal's relaxation began in space group P6_3mc with 6 atoms in the primitive cell, and ended within 0.03 Å of the higher symmetry of space group P6_3/mmc.", "Only some starts reach its moments, and DFT often gives such a metal moments that the real one lacks, so this one's may not be real.", "In its magnetic order, a distortion shifts atoms by up to 0.01 Å, which is averaged out in the structure that is given."]}, "run_times": {"this_property": ["r²SCAN single point with band energies, 13 runs (12 atoms, 378 k-points, spin-polarised): from 39 s (bands at 72 k-points) to 1.8 min (bands at 679 k-points) on 16 vCPUs (AMD EPYC), summing to 19 min.", "BoltzTraP2, band interpolation and Boltzmann transport, 5 runs (12 atoms, 16 bands): from 7 s (72 irreducible k-points) to 59 s (2,717 irreducible k-points) on 4 vCPUs (AMD EPYC), summing to 96 s.", "Together these used 5.1 vCPU-hours."]}}